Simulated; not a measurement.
{"series": "Clusters of 2 atoms on monolayer MoS₂", "what_changes": "the metal", "about": "These values are gathered from the members' own records, and the series may have further members that aren't given here. A pair of members is compared in the methods that have both. The methods disagree on it if two put it in opposite orders, each by more than any stated margin, and it's otherwise too close to tell if one is within that margin. Signs are counted likewise. A percentage is null where the mean size is within the margin. Agreement between methods doesn't show that they're right.", "quantities": [{"quantity": "heaped less flat, for the whole cluster (positive if flat is lower), in eV", "methods_and_checks": ["Slab DFT in our DFT code, on the lowest flat and heaped clusters that a search with learned potentials and DFT found. Each semilocal method relaxed those, and any hybrid's or VASP's values are single points. A positive binding is a gain. One that breaks or much stretches a bond of the slab counts as reacted, and is used only where no other was found, or where most clusters react. A cluster is heaped if an atom sits on top of others, or stands over 1.2 Å above one and clearly further from the slab, so an upright one counts. Any other is called flat, and can be tilted, puckered or even three-dimensional. Either may be a saddle. This method missed our own marks against measurements. In r²SCAN+rVV10, dimers' binding on metals had a median error of 47% (0.09 eV; always guessing the measured median gives 34%), too strong in 6 of 14, with the right sign in 10 of 11 changes over 0.1 eV. Lone atoms' binding, nearly all on metals, had a median error of 26% (0.53 eV; always guessing the measured median gives 15%), too strong in 21 of 26, with the right sign in 48 of 62 changes over 0.1 eV. Whether the flat cluster of six is the lower gave the observed wetting in 50 of 59 pairs, and wrongly said 'wets' in 9 and 'does not wet' in 0, while guessing that metals alone are wetted gets 50. No nitride, silica or passivated face was among these. The search can miss a form's lowest cluster, and the slab, its mesh or a sheet's cell can be too small. A search of twice the effort from another seed, on 25 random pairs whose surface mostly stays intact, ended over 0.1 eV lower for 8 of 129 structures and as much higher for 1 (by at most 1.2 eV, or 11% of that one's binding against free atoms). It found 6 forms that the first hadn't, and missed 3. With a denser mesh (and a metal one layer thicker) or a wider sheet, the binding per atom of 12 clusters of four against free atoms moved by at most 0.09 eV (2%). Heaped less flat moved by at most 0.11 eV (10% of its mean size), but for one case whose new search missed the lowest heap, by 2.0 eV."], "members": [{"member": "Ag", "r²SCAN+rVV10": 0.13, "PBEsol": 0.07, "rev-vdW-DF2": 0.02, "HSE06+D3(BJ)": 0.13}, {"member": "Au", "r²SCAN+rVV10": -0.41, "PBEsol": -0.37, "rev-vdW-DF2": -0.42, "HSE06+D3(BJ)": -0.32}, {"member": "Cu", "r²SCAN+rVV10": 0.08, "PBEsol": 0.08, "rev-vdW-DF2": -0.06, "HSE06+D3(BJ)": 0.07}, {"member": "Fe", "note": "A reacted structure lies 1.3 eV lower in r²SCAN+rVV10. Its own record lists doubts.", "r²SCAN+rVV10": 0.52, "HSE06+D3(BJ)": 0.21}, {"member": "Ir", "note": "A reacted structure lies 1.2 eV lower in r²SCAN+rVV10. Its own record lists doubts.", "r²SCAN+rVV10": 0.68, "PBEsol": 1.33, "rev-vdW-DF2": 0.85, "HSE06+D3(BJ)": 0.91}, {"member": "Mn", "note": "A reacted structure lies 2.2 eV lower in r²SCAN+rVV10. In PBEsol and rev-vdW-DF2 its lone adatom is another, from a wider search. Its own record lists doubts.", "r²SCAN+rVV10": 0.57, "PBEsol": 0.8, "rev-vdW-DF2": 0.4, "HSE06+D3(BJ)": 0.74}, {"member": "Mo", "note": "A reacted structure lies 2.8 eV lower in r²SCAN+rVV10. Its own record lists doubts.", "r²SCAN+rVV10": 0.22, "PBEsol": 0.4, "rev-vdW-DF2": 0.37, "HSE06+D3(BJ)": 0.24}, {"member": "Nb", "note": "Its own record lists doubts.", "r²SCAN+rVV10": 1.89, "rev-vdW-DF2": 1.82, "HSE06+D3(BJ)": 2.02}, {"member": "Ni", "note": "Its own record lists doubts.", "r²SCAN+rVV10": 1.69, "PBEsol": 2.49, "rev-vdW-DF2": 1.96, "HSE06+D3(BJ)": 1.16}, {"member": "Pt", "note": "Its own record lists doubts.", "r²SCAN+rVV10": 0.69, "PBEsol": 1.05, "rev-vdW-DF2": 0.67, "HSE06+D3(BJ)": 1.1}, {"member": "Sb", "r²SCAN+rVV10": 0.06, "PBEsol": 0.04, "HSE06+D3(BJ)": 0.15}, {"member": "Ti", "note": "A reacted structure lies 2.6 eV lower in r²SCAN+rVV10. In PBEsol and rev-vdW-DF2 its lone adatom is another, from a wider search. Its own record lists doubts.", "r²SCAN+rVV10": 1.96, "PBEsol": 2.39, "rev-vdW-DF2": 1.96, "HSE06+D3(BJ)": 1.95}, {"member": "W", "note": "A reacted structure lies 3.8 eV lower in r²SCAN+rVV10. Its own record lists doubts.", "r²SCAN+rVV10": 0.67, "HSE06+D3(BJ)": 0.81}], "agreement": {"margin": 0.05, "all methods": {"on_each_member's_sign": {"agree": 10, "disagree": 1, "too_close_to_tell": 2}, "on_each_pair's_order": {"agree": 66, "disagree": 4, "too_close_to_tell": 8}}, "HSE06+D3(BJ) against r²SCAN+rVV10": {"on_each_member's_sign": {"agree": 13, "disagree": 0}, "on_each_pair's_order": {"agree": 69, "disagree": 1, "too_close_to_tell": 8}, "mean_difference": 0.0323, "mean_absolute_difference_as_percent_of_the_mean_size": 22.4, "mean_absolute_difference_in_changes_between_members_as_percent_of_their_mean_size": 30.2}, "PBEsol against r²SCAN+rVV10": {"on_each_member's_sign": {"agree": 9, "disagree": 0, "too_close_to_tell": 1}, "on_each_pair's_order": {"agree": 40, "disagree": 1, "too_close_to_tell": 4}, "mean_difference": 0.261, "mean_absolute_difference_as_percent_of_the_mean_size": 42.7, "mean_absolute_difference_in_changes_between_members_as_percent_of_their_mean_size": 41.3}, "rev-vdW-DF2 against r²SCAN+rVV10": {"on_each_member's_sign": {"agree": 8, "disagree": 1, "too_close_to_tell": 1}, "on_each_pair's_order": {"agree": 40, "disagree": 1, "too_close_to_tell": 4}, "mean_difference": 0.007, "mean_absolute_difference_as_percent_of_the_mean_size": 13.3, "mean_absolute_difference_in_changes_between_members_as_percent_of_their_mean_size": 17.7}}}, {"quantity": "binding per atom, against lone adatoms, in eV", "methods_and_checks": ["Slab DFT in our DFT code, on the lowest flat and heaped clusters that a search with learned potentials and DFT found. Each semilocal method relaxed those, and any hybrid's or VASP's values are single points. A positive binding is a gain. One that breaks or much stretches a bond of the slab counts as reacted, and is used only where no other was found, or where most clusters react. A cluster is heaped if an atom sits on top of others, or stands over 1.2 Å above one and clearly further from the slab, so an upright one counts. Any other is called flat, and can be tilted, puckered or even three-dimensional. Either may be a saddle. This method missed our own marks against measurements. In r²SCAN+rVV10, dimers' binding on metals had a median error of 47% (0.09 eV; always guessing the measured median gives 34%), too strong in 6 of 14, with the right sign in 10 of 11 changes over 0.1 eV. Lone atoms' binding, nearly all on metals, had a median error of 26% (0.53 eV; always guessing the measured median gives 15%), too strong in 21 of 26, with the right sign in 48 of 62 changes over 0.1 eV. Whether the flat cluster of six is the lower gave the observed wetting in 50 of 59 pairs, and wrongly said 'wets' in 9 and 'does not wet' in 0, while guessing that metals alone are wetted gets 50. No nitride, silica or passivated face was among these. The search can miss a form's lowest cluster, and the slab, its mesh or a sheet's cell can be too small. A search of twice the effort from another seed, on 25 random pairs whose surface mostly stays intact, ended over 0.1 eV lower for 8 of 129 structures and as much higher for 1 (by at most 1.2 eV, or 11% of that one's binding against free atoms). It found 6 forms that the first hadn't, and missed 3. With a denser mesh (and a metal one layer thicker) or a wider sheet, the binding per atom of 12 clusters of four against free atoms moved by at most 0.09 eV (2%). Heaped less flat moved by at most 0.11 eV (10% of its mean size), but for one case whose new search missed the lowest heap, by 2.0 eV."], "members": [{"member": "Ag", "r²SCAN+rVV10": 0.51, "PBEsol": 0.53, "rev-vdW-DF2": 0.52, "HSE06+D3(BJ)": 0.49}, {"member": "Al", "note": "Its own record lists doubts.", "r²SCAN+rVV10": 0.18, "PBEsol": 0.26, "rev-vdW-DF2": 0.17, "HSE06+D3(BJ)": 0.06}, {"member": "Au", "r²SCAN+rVV10": 0.96, "PBEsol": 1.03, "rev-vdW-DF2": 0.94, "HSE06+D3(BJ)": 0.91}, {"member": "Bi", "note": "Its own record lists doubts.", "r²SCAN+rVV10": 1.01, "PBEsol": 1.32, "rev-vdW-DF2": 1.28, "HSE06+D3(BJ)": 1.04}, {"member": "Cu", "r²SCAN+rVV10": 0.25, "PBEsol": 0.28, "rev-vdW-DF2": 0.37, "HSE06+D3(BJ)": 0.23}, {"member": "Fe", "note": "A reacted structure lies 1.3 eV lower in r²SCAN+rVV10. Its own record lists doubts.", "r²SCAN+rVV10": 0.16, "PBEsol": 0.32, "rev-vdW-DF2": 0.28, "HSE06+D3(BJ)": 0.21}, {"member": "In", "note": "Its own record lists doubts.", "r²SCAN+rVV10": 0.1, "PBEsol": 0.17, "rev-vdW-DF2": 0.11, "HSE06+D3(BJ)": 0.0}, {"member": "Ir", "note": "A reacted structure lies 1.2 eV lower in r²SCAN+rVV10. Its own record lists doubts.", "r²SCAN+rVV10": 0.6, "PBEsol": 0.68, "rev-vdW-DF2": 0.64, "HSE06+D3(BJ)": 0.57}, {"member": "Mn", "note": "A reacted structure lies 2.2 eV lower in r²SCAN+rVV10. In PBEsol and rev-vdW-DF2 its lone adatom is another, from a wider search. Its own record lists doubts.", "r²SCAN+rVV10": 0.35, "PBEsol": 0.39, "rev-vdW-DF2": 0.36, "HSE06+D3(BJ)": 0.16}, {"member": "Mo", "note": "A reacted structure lies 2.8 eV lower in r²SCAN+rVV10. Its own record lists doubts.", "r²SCAN+rVV10": 0.9, "HSE06+D3(BJ)": 0.7}, {"member": "Nb", "note": "Its own record lists doubts.", "r²SCAN+rVV10": 0.9, "HSE06+D3(BJ)": 0.88}, {"member": "Ni", "note": "Its own record lists doubts.", "r²SCAN+rVV10": 0.03, "PBEsol": 0.04, "rev-vdW-DF2": 0.03, "HSE06+D3(BJ)": 0.02}, {"member": "Pd", "note": "Its own record lists doubts.", "r²SCAN+rVV10": 0.07, "PBEsol": 0.07, "rev-vdW-DF2": 0.06, "HSE06+D3(BJ)": 0.05}, {"member": "Pt", "note": "Its own record lists doubts.", "r²SCAN+rVV10": 0.16, "PBEsol": 0.16, "rev-vdW-DF2": 0.15, "HSE06+D3(BJ)": 0.12}, {"member": "Rh", "r²SCAN+rVV10": 0.33, "PBEsol": 0.38, "rev-vdW-DF2": 0.35, "HSE06+D3(BJ)": 0.26}, {"member": "Ru", "note": "A reacted structure lies 1.1 eV lower in r²SCAN+rVV10. Its own record lists doubts.", "r²SCAN+rVV10": 0.39, "PBEsol": 0.62, "rev-vdW-DF2": 0.56, "HSE06+D3(BJ)": 0.27}, {"member": "Sb", "PBEsol": 1.37, "rev-vdW-DF2": 1.35, "HSE06+D3(BJ)": 1.26}, {"member": "Sn", "note": "Its own record lists doubts.", "r²SCAN+rVV10": 0.77, "PBEsol": 0.93, "rev-vdW-DF2": 0.83, "HSE06+D3(BJ)": 0.8}, {"member": "Ti", "note": "A reacted structure lies 2.6 eV lower in r²SCAN+rVV10. In PBEsol and rev-vdW-DF2 its lone adatom is another, from a wider search. Its own record lists doubts.", "r²SCAN+rVV10": 0.46, "PBEsol": 0.59, "rev-vdW-DF2": 0.53, "HSE06+D3(BJ)": 0.44}, {"member": "W", "note": "A reacted structure lies 3.8 eV lower in r²SCAN+rVV10. Its own record lists doubts.", "r²SCAN+rVV10": 1.37, "HSE06+D3(BJ)": 1.32}, {"member": "Zn", "r²SCAN+rVV10": 0.12, "PBEsol": 0.14, "rev-vdW-DF2": 0.05, "HSE06+D3(BJ)": -0.05}]}, {"quantity": "energy per atom over the bulk metal, in eV", "methods_and_checks": ["Slab DFT in our DFT code, on the lowest flat and heaped clusters that a search with learned potentials and DFT found. Each semilocal method relaxed those, and any hybrid's or VASP's values are single points. A positive binding is a gain. One that breaks or much stretches a bond of the slab counts as reacted, and is used only where no other was found, or where most clusters react. A cluster is heaped if an atom sits on top of others, or stands over 1.2 Å above one and clearly further from the slab, so an upright one counts. Any other is called flat, and can be tilted, puckered or even three-dimensional. Either may be a saddle. This method missed our own marks against measurements. In r²SCAN+rVV10, dimers' binding on metals had a median error of 47% (0.09 eV; always guessing the measured median gives 34%), too strong in 6 of 14, with the right sign in 10 of 11 changes over 0.1 eV. Lone atoms' binding, nearly all on metals, had a median error of 26% (0.53 eV; always guessing the measured median gives 15%), too strong in 21 of 26, with the right sign in 48 of 62 changes over 0.1 eV. Whether the flat cluster of six is the lower gave the observed wetting in 50 of 59 pairs, and wrongly said 'wets' in 9 and 'does not wet' in 0, while guessing that metals alone are wetted gets 50. No nitride, silica or passivated face was among these. The search can miss a form's lowest cluster, and the slab, its mesh or a sheet's cell can be too small. A search of twice the effort from another seed, on 25 random pairs whose surface mostly stays intact, ended over 0.1 eV lower for 8 of 129 structures and as much higher for 1 (by at most 1.2 eV, or 11% of that one's binding against free atoms). It found 6 forms that the first hadn't, and missed 3. With a denser mesh (and a metal one layer thicker) or a wider sheet, the binding per atom of 12 clusters of four against free atoms moved by at most 0.09 eV (2%). Heaped less flat moved by at most 0.11 eV (10% of its mean size), but for one case whose new search missed the lowest heap, by 2.0 eV."], "members": [{"member": "Ag", "r²SCAN+rVV10": 1.79, "PBEsol": 1.73, "rev-vdW-DF2": 1.53}, {"member": "Al", "note": "Its own record lists doubts.", "r²SCAN+rVV10": 2.03, "PBEsol": 1.89, "rev-vdW-DF2": 1.66}, {"member": "Au", "r²SCAN+rVV10": 1.82, "PBEsol": 1.72, "rev-vdW-DF2": 1.52}, {"member": "Cu", "r²SCAN+rVV10": 2.11, "PBEsol": 2.0, "rev-vdW-DF2": 1.83}, {"member": "Fe", "note": "A reacted structure lies 1.3 eV lower in r²SCAN+rVV10. Its own record lists doubts.", "r²SCAN+rVV10": 2.66, "PBEsol": 2.46, "rev-vdW-DF2": 2.47}, {"member": "Ir", "note": "A reacted structure lies 1.2 eV lower in r²SCAN+rVV10. Its own record lists doubts.", "r²SCAN+rVV10": 3.78, "PBEsol": 3.61, "rev-vdW-DF2": 3.62}, {"member": "Mo", "note": "A reacted structure lies 2.8 eV lower in r²SCAN+rVV10. Its own record lists doubts.", "r²SCAN+rVV10": 3.93, "PBEsol": 4.0, "rev-vdW-DF2": 3.76}, {"member": "Nb", "note": "Its own record lists doubts.", "r²SCAN+rVV10": 3.23, "PBEsol": 3.2, "rev-vdW-DF2": 3.15}, {"member": "Ni", "note": "Its own record lists doubts.", "r²SCAN+rVV10": 1.55, "PBEsol": 1.38, "rev-vdW-DF2": 1.42}, {"member": "Pd", "note": "Its own record lists doubts.", "r²SCAN+rVV10": 1.73, "PBEsol": 1.6, "rev-vdW-DF2": 1.62}, {"member": "Pt", "note": "Its own record lists doubts.", "r²SCAN+rVV10": 2.84, "PBEsol": 2.65, "rev-vdW-DF2": 2.67}, {"member": "Rh", "r²SCAN+rVV10": 2.48, "PBEsol": 2.45, "rev-vdW-DF2": 2.48}, {"member": "Ru", "note": "A reacted structure lies 1.1 eV lower in r²SCAN+rVV10. Its own record lists doubts.", "r²SCAN+rVV10": 3.44, "PBEsol": 3.39, "rev-vdW-DF2": 3.41}, {"member": "Ti", "note": "A reacted structure lies 2.6 eV lower in r²SCAN+rVV10. In PBEsol and rev-vdW-DF2 its lone adatom is another, from a wider search. Its own record lists doubts.", "r²SCAN+rVV10": 1.99, "PBEsol": 2.07, "rev-vdW-DF2": 2.02}, {"member": "W", "note": "A reacted structure lies 3.8 eV lower in r²SCAN+rVV10. Its own record lists doubts.", "r²SCAN+rVV10": 5.06}, {"member": "Zn", "r²SCAN+rVV10": 1.37, "PBEsol": 1.28, "rev-vdW-DF2": 0.89}], "agreement": {"margin": 0.04, "all methods": {"on_each_member's_sign": {"agree": 15, "disagree": 0}, "on_each_pair's_order": {"agree": 98, "disagree": 3, "too_close_to_tell": 4}}, "PBEsol against r²SCAN+rVV10": {"on_each_member's_sign": {"agree": 15, "disagree": 0}, "on_each_pair's_order": {"agree": 101, "disagree": 1, "too_close_to_tell": 3}, "mean_difference": -0.088, "mean_absolute_difference_as_percent_of_the_mean_size": 4.4, "mean_absolute_difference_in_changes_between_members_as_percent_of_their_mean_size": 10.3}, "rev-vdW-DF2 against r²SCAN+rVV10": {"on_each_member's_sign": {"agree": 15, "disagree": 0}, "on_each_pair's_order": {"agree": 98, "disagree": 3, "too_close_to_tell": 4}, "mean_difference": -0.18, "mean_absolute_difference_as_percent_of_the_mean_size": 7.5, "mean_absolute_difference_in_changes_between_members_as_percent_of_their_mean_size": 16.9}}}]}